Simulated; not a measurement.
{"formula": "Ba2MoO5", "space_group": "Pna2_1", "property": "band gap", "method": {"name": "HSE06, without phonons or spin–orbit coupling, but for the values that name the coupling", "program": "dft"}, "notes": ["HSE06's band edges were sought on its k-mesh, at points where the ground state's bands lie at or near their edges, and where its own levels pointed to a narrower gap. So a place that symmetry doesn't fix is usually taken from those bands, and is only rough.", "Coordinates of k are in the reciprocal axes of the conventional cell."], "structure": {"cell": {"a": 7.474, "b": 11.373, "c": 5.825}, "sites": [["Ba", "4a", 0.0228, 0.2123, 0.0045], ["Ba", "4a", 0.1898, 0.4158, 0.5], ["Mo", "4a", 0.1894, 0.0692, 0.5054], ["O", "4a", 0.0138, 0.0029, 0.7158], ["O", "4a", 0.0354, 0.1958, 0.4754], ["O", "4a", 0.1638, 0.6192, 0.2282], ["O", "4a", 0.182, 0.6138, 0.7467], ["O", "4a", 0.2249, 0.4101, 0.9716]], "relaxed_in": "r²SCAN", "starting_structure": "a guess, made by putting other elements into another crystal's structure, and relaxing or resizing it with learned potentials"}, "values": {"band_gap_eV": 4.17, "gap_type": "indirect, but nearly direct", "valence_top_at": "near k = (0, 0, 0.42)", "conduction_bottom_at": "near k = (0.5, 0.5, 0.06)", "least_direct_gap_eV": 4.2, "least_direct_gap_at": "zone-boundary point k = (0, 0.5, 0.5)", "band_gap_with_spin_orbit_eV": 4.16}, "ground_state": {"method": "r²SCAN", "program": "dft", "energy_above_hull_meV_per_atom": 0, "band_gap_eV": 3.15, "magnetic_order": "none"}, "notes_on_the_results": {"notes": ["The gap with spin–orbit coupling is HSE06's, less the 0.01 eV that the coupling takes from the gap in r²SCAN on this structure."], "on_the_method": {"known_error": "In our tests on 35 oxides of early transition metals to which it gave over 4 eV, HSE06's gap was always wider than the measured one, mostly an edge of absorption, by 1.0 eV on average."}}, "run_times": {"this_property": ["HSE06 single point with band energies (32 atoms, 18 k-points, bands at 4 k-points): 75 s on 16 vCPUs (AMD EPYC).", "r²SCAN+SOC single point with band energies (32 atoms, 16 k-points, with a search for the band edges over many further k-points): 2.8 min on 16 vCPUs (AMD EPYC).", "Together these used 65 vCPU-minutes.", "Of these, the runs added for a study of the band edges with spin–orbit coupling (methods run: r²SCAN+SOC) used 45 vCPU-minutes.", "A calculation may also rest on runs that weren't added for it."]}}